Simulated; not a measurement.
{"series": "Adsorption of AlCl3 on bare oxides", "what_changes": "the oxide", "about": "These values are gathered from the members' own records, and the series may have further members that aren't given here. A pair of members is compared in the methods that have both. The methods disagree on it if two put it in opposite orders, each by more than any stated margin, and it's otherwise too close to tell if one is within that margin. Signs are counted likewise. A percentage is null where the mean size is within the margin. Agreement between methods doesn't show that they're right.", "quantities": [{"quantity": "adsorption energy, in eV", "methods_and_checks": ["Plane-wave PAW DFT, with one adsorbate in a periodic slab's cell. A learned potential proposed the poses, r²SCAN+rVV10 relaxed the best, and the other functionals took its lowest structure, which they relaxed again on metals and left as it was elsewhere, so another form may be lower in them. Each value is for the lowest structure found in which the adsorbate stays whole, counted from the clean slab and the free adsorbate, and is negative for binding. A member that reacted in every start, or in effect in its lowest structure, is missing. Reactions weren't searched for and no barrier was calculated, so a member with no remark on a lower product may be only metastable too. Members can also differ in their cell, as each one's coverage shows, and unlike surfaces in their slab's thickness and in how fully they're ended."], "members": [{"member": "bare MgO(100)", "note": "0.7 per nm²; Al bonded to the surface's O at 1.78 Å; counted from the monomer, though its vapour can be largely dimers; its class is unchecked against measurements", "r²SCAN+rVV10": -2.9, "rev-vdW-DF2": -2.54, "RPBE-D3": -2.73, "HSE06-D3": -3.26, "ωB97M-V": -2.92}, {"member": "bare α-Al₂O₃(0001)", "note": "0.7 per nm²; Al bonded to the surface's O at 1.88 Å; counted from the monomer, though its vapour can be largely dimers; its class is unchecked against measurements", "r²SCAN+rVV10": -5.7, "rev-vdW-DF2": -5.29, "RPBE-D3": -5.08, "HSE06-D3": -5.88, "ωB97M-V": -5.67}, {"member": "bare α-quartz SiO₂(0001), closed by siloxane bridges", "note": "0.7 per nm²; Al bonded to the surface's O at 2.06 Å; counted from the monomer, though its vapour can be largely dimers; its class is unchecked against measurements", "r²SCAN+rVV10": -0.75, "rev-vdW-DF2": -0.59, "RPBE-D3": -0.56, "HSE06-D3": -0.84, "ωB97M-V": -0.79}, {"member": "bare anatase TiO₂(101)", "note": "0.9 per nm²; Al bonded to the surface's O at 1.77 Å; counted from the monomer, though its vapour can be largely dimers; its class is unchecked against measurements", "r²SCAN+rVV10": -2.72, "rev-vdW-DF2": -2.36, "RPBE-D3": -2.27, "HSE06-D3": -2.86, "ωB97M-V": -2.73}, {"member": "bare NiO(100)", "note": "0.7 per nm²; Al bonded to the surface's O at 1.78 Å; counted from the monomer, though its vapour can be largely dimers; its class is unchecked against measurements", "r²SCAN+rVV10": -3.09, "rev-vdW-DF2": -2.72, "RPBE-D3": -2.58, "HSE06-D3": -3.18}, {"member": "bare Cu₂O(111)", "note": "0.8 per nm²; Cl bonded to the surface's Cu at 2.21 Å; counted from a metastable form of the clean slab; counted from the monomer, though its vapour can be largely dimers; its class is unchecked against measurements; its own record has a doubt", "r²SCAN+rVV10": -3.43, "rev-vdW-DF2": -3.1, "RPBE-D3": -3.04, "HSE06-D3": -3.93, "ωB97M-V": -3.89}, {"member": "bare wurtzite ZnO(10-10)", "note": "0.7 per nm²; Al bonded to the surface's O at 1.87 Å; counted from the monomer, though its vapour can be largely dimers; its class is unchecked against measurements", "r²SCAN+rVV10": -3.75, "rev-vdW-DF2": -3.31, "RPBE-D3": -3.39, "HSE06-D3": -3.89, "ωB97M-V": -3.87}, {"member": "bare β-Ga₂O₃(010)", "note": "0.7 per nm²; Al bonded to the surface's O at 1.82 Å; counted from a metastable form of the clean slab; counted from the monomer, though its vapour can be largely dimers; the search also met a lower product of a reaction, at -4.70 eV in r²SCAN+rVV10; its class is unchecked against measurements", "r²SCAN+rVV10": -3.64, "rev-vdW-DF2": -3.2, "RPBE-D3": -2.76, "HSE06-D3": -3.73, "ωB97M-V": -3.7}, {"member": "bare bixbyite Y₂O₃(111)", "note": "0.5 per nm²; Al bonded to the surface's O at 1.73 Å; counted from the monomer, though its vapour can be largely dimers; the search also met a lower product of a reaction, at -4.56 eV in r²SCAN+rVV10; its class is unchecked against measurements", "r²SCAN+rVV10": -4.09, "rev-vdW-DF2": -3.7, "RPBE-D3": -3.59, "HSE06-D3": -4.34, "ωB97M-V": -4.16}, {"member": "bare monoclinic ZrO₂(-111)", "note": "0.8 per nm²; Al bonded to the surface's O at 1.74 Å; counted from the monomer, though its vapour can be largely dimers; the search also met a lower product of a reaction, at -3.55 eV in r²SCAN+rVV10; its class is unchecked against measurements", "r²SCAN+rVV10": -3.5, "rev-vdW-DF2": -3.09, "RPBE-D3": -2.88, "HSE06-D3": -3.73, "ωB97M-V": -3.61}, {"member": "bare α-MoO₃(010)", "note": "0.8 per nm²; Al bonded to the surface's O at 1.89 Å; counted from the monomer, though its vapour can be largely dimers; its class is unchecked against measurements", "r²SCAN+rVV10": -1.1, "rev-vdW-DF2": -0.89, "RPBE-D3": -0.83, "HSE06-D3": -1.09, "ωB97M-V": -1.02}, {"member": "bare bixbyite In₂O₃(111)", "note": "0.6 per nm²; Al bonded to the surface's O at 1.76 Å; counted from the monomer, though its vapour can be largely dimers; its class is unchecked against measurements", "r²SCAN+rVV10": -3.35, "rev-vdW-DF2": -2.88, "RPBE-D3": -2.74, "HSE06-D3": -3.51, "ωB97M-V": -3.45}, {"member": "bare rutile SnO₂(110)", "note": "0.8 per nm²; Al bonded to the surface's O at 1.90 Å, with 2 Al–Cl bonds much stretched; counted from the monomer, though its vapour can be largely dimers; its class is unchecked against measurements; its own record has a doubt", "r²SCAN+rVV10": -3.47, "rev-vdW-DF2": -2.95, "RPBE-D3": -2.68, "HSE06-D3": -3.59, "ωB97M-V": -3.63}, {"member": "bare hexagonal La₂O₃(0001)", "note": "0.8 per nm²; Al bonded to the surface's O at 1.74 Å; counted from the monomer, though its vapour can be largely dimers; its class is unchecked against measurements", "r²SCAN+rVV10": -3.59, "rev-vdW-DF2": -3.17, "RPBE-D3": -2.92, "HSE06-D3": -3.94, "ωB97M-V": -3.63}, {"member": "bare monoclinic HfO₂(-111)", "note": "0.8 per nm²; Al bonded to the surface's O at 1.74 Å; counted from the monomer, though its vapour can be largely dimers; its class is unchecked against measurements", "r²SCAN+rVV10": -3.6, "rev-vdW-DF2": -3.15, "RPBE-D3": -2.93, "HSE06-D3": -3.79, "ωB97M-V": -3.7}, {"member": "bare monoclinic WO₃(001)", "note": "0.9 per nm²; Al bonded to the surface's O at 1.78 Å; counted from the monomer, though its vapour can be largely dimers; its class is unchecked against measurements", "r²SCAN+rVV10": -2.12, "rev-vdW-DF2": -1.76, "RPBE-D3": -1.37, "HSE06-D3": -2.0, "ωB97M-V": -2.04}], "agreement": {"margin": 0.05, "all methods": {"on_each_member's_sign": {"agree": 16, "disagree": 0}, "on_each_pair's_order": {"agree": 99, "disagree": 9, "too_close_to_tell": 12}}, "rev-vdW-DF2 against r²SCAN+rVV10": {"on_each_member's_sign": {"agree": 16, "disagree": 0}, "on_each_pair's_order": {"agree": 113, "disagree": 0, "too_close_to_tell": 7}, "mean_difference": 0.381, "mean_absolute_difference_as_percent_of_the_mean_size": 12.0, "mean_absolute_difference_in_changes_between_members_as_percent_of_their_mean_size": 8.0}, "RPBE-D3 against r²SCAN+rVV10": {"on_each_member's_sign": {"agree": 16, "disagree": 0}, "on_each_pair's_order": {"agree": 102, "disagree": 7, "too_close_to_tell": 11}, "mean_difference": 0.528, "mean_absolute_difference_as_percent_of_the_mean_size": 16.6, "mean_absolute_difference_in_changes_between_members_as_percent_of_their_mean_size": 20.2}, "HSE06-D3 against r²SCAN+rVV10": {"on_each_member's_sign": {"agree": 16, "disagree": 0}, "on_each_pair's_order": {"agree": 107, "disagree": 4, "too_close_to_tell": 9}, "mean_difference": -0.172, "mean_absolute_difference_as_percent_of_the_mean_size": 5.9, "mean_absolute_difference_in_changes_between_members_as_percent_of_their_mean_size": 13.5}, "ωB97M-V against r²SCAN+rVV10": {"on_each_member's_sign": {"agree": 15, "disagree": 0}, "on_each_pair's_order": {"agree": 93, "disagree": 4, "too_close_to_tell": 8}, "mean_difference": -0.0733, "mean_absolute_difference_as_percent_of_the_mean_size": 3.1, "mean_absolute_difference_in_changes_between_members_as_percent_of_their_mean_size": 10.1}}}]}